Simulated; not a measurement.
{"material": "Pm-3m CsHgF₃(100) on P4₂/mnm MgF₂(100)", "family": "junctions of semiconductors and insulators", "design": {"substrate": "MgF2", "film": "CsHgF3", "fit": 1}, "method": "One abrupt interface between two stoichiometric slabs in vacuum, at 0 K, with the film strained to the substrate. Indices are on the axes of each space group's standard setting. Each crystal was relaxed beforehand in r²SCAN+rVV10 in VASP. The learned potential PET-MAD ranked its faces and endings, and with D3 chose the arrangement, and but for magnetic metals and some other magnets set the film's thinning and inner displacements and each slab's far face, which DFT holds as they are. r²SCAN+rVV10 in our DFT code (PAW, 480 eV, dipole correction) relaxed up to 6 Å on each side of the interface, and the same atoms of each slab alone, for up to three pairs of endings. The values are those of the pair with the highest work of separation less the cost of its two cuts, which is the potential's less what the bare slabs gain in DFT. Band edges are those of the unstrained bulk crystals in HSE06, plus any spin–orbit shift from r²SCAN in VASP, lined up by the atoms' potentials in each slab's middle, and followed to the interface along any field there.", "check_against_measurements": {"summary": "The valence offsets were compared with published measurements on 103 pairs, whatever face was measured, and the conduction offsets on 40, many of them derived from measured gaps. They were 0.91 and 0.93 eV off (root mean square). Half of the valence offsets were within 0.38 eV, but 19 missed by over 1 eV, and the worst by 3.9 eV. Sorted afterwards, those with a face that is said to be made neutral by a partly filled plane, or with a warning of a field, did no better than predicting no change, and those with a gap of over 6 eV were about 1.2 eV off. The work and the dipole are unchecked. About a fifth of the library was added after this comparison: most of its magnets, ordered alloys and semimetals, every crystal of over 24 atoms, and those with Pr, Nd or a noble gas.", "properties": {"valence offset": {"bar": "missed, with a mean error in a change of 0.92 eV, against a bar of 0.35 and 1.76 for predicting no change", "least_change_taken_as_resolved": "0.95 eV"}, "conduction offset": {"bar": "missed, with a mean error in a change of 0.70 eV, against a bar of 0.35 and 1.42 for predicting no change", "least_change_taken_as_resolved": "0.95 eV"}}}, "warnings": ["Nothing tests how far the two crystals would react in time, or whether this interface could be grown. Other faces, endings or oxygen contents can give very different values."], "caution": "Some of these results are doubtful; see the notes after them.", "substrate": {"formula": "MgF2", "space_group": "P4_2/mnm", "lattice_lengths_A": [4.586, 4.586, 3.027], "face": "(100)", "cells_in_the_ending": 1, "outer_planes_before_relaxing": "F, Mg at 0.9 Å, F at 1.8 Å, F at 2.3 Å", "on_the_relaxed_bare_face": "each element's outermost atom lies at a depth of 0.0 Å for F and 1.0 Å for Mg", "hse06_gap_eV": 9.63, "r2scan_rvv10_gap_without_spin_orbit_coupling_eV": 8.14, "spin_orbit_coupling_included": false, "bare_ionisation_energy_eV": 11.62, "bare_electron_affinity_eV": 1.98}, "film": {"formula": "CsHgF3", "space_group": "Pm-3m", "lattice_lengths_A": [4.573, 4.573, 4.573], "face": "(100)", "cells_in_the_ending": 1, "outer_planes_before_relaxing": "HgF₂, CsF at 2.3 Å", "on_the_relaxed_bare_face": "each element's outermost atom lies at a depth of 0.0 Å for Hg, 0.0 Å for F and 2.3 Å for Cs", "note": "The lattice lengths are the unstrained crystal's, and the bare levels the strained film's.", "hse06_gap_eV": 2.33, "r2scan_rvv10_gap_without_spin_orbit_coupling_eV": 1.19, "spin_orbit_coupling_included": true, "bare_ionisation_energy_eV": 6.98, "bare_electron_affinity_eV": 4.65}, "fit": "2 cells of CsHgF₃(100) on 3 of MgF₂(100), with [010] along [010], in 41.6 Å² and 122 atoms; the film is strained by +0.3% and −0.7% in the plane and +0.4% along its normal", "values": {"valence_offset_eV": 1.45, "conduction_offset_eV": -5.85, "work_of_separation_J_per_m2": 0.81, "shortest_distance_across_A": 1.93, "interface_dipole_eV": -3.19, "alignment": "straddling (type I), with the lower conduction edge in CsHgF₃ and the higher valence edge in CsHgF₃"}, "standard_errors": {}, "definitions": {"valence_offset_eV": "The film's valence edge less the substrate's.", "conduction_offset_eV": "The film's conduction edge less the substrate's.", "work_of_separation_J_per_m2": "The energy to part the interface into two relaxed slabs, with the film still strained.", "shortest_distance_across_A": "The shortest distance between an atom of the substrate and one of the film.", "interface_dipole_eV": "How far joining raises the film's levels against the substrate's, from where a common vacuum level puts them."}, "search": ["the learned potential PET-MAD, with D3's dispersion, relaxed 32 placings of 2 pairs of endings, and has a work of separation of 0.83 J/m² for this one", "MgF₂ ends, before relaxing and in one cell of its face, in F, Mg at 0.9 Å, F at 1.8 Å, F at 2.3 Å", "CsHgF₃ ends, before relaxing and in one cell of its face, in HgF₂, CsF at 2.3 Å"], "other_endings": ["in the same DFT with CsHgF₃ ending in CsF, HgF₂ at 2.3 Å, which ranks 0.43 J/m² behind: valence offset +2.40 eV, conduction offset −4.90 eV, dipole −3.27 eV and work of separation 0.39 J/m², with a bare ionisation energy of 5.95 eV for CsHgF₃ and F–Mg nearest across (its joined cell's furthest atom, of F, moved 1.56 Å; less sure, for a rearranged joined cell and the start of a reaction or of mixing)"], "bonding": "shortest distance across 1.93 Å (F–Mg, the film's atom first); contacts within 1.17 times their covalent radii and 0.7 Å of both atoms' shortest: F–Mg 7.2 per nm² at 1.93–2.06 Å, Hg–F 2.4 per nm² at 2.18 Å", "structure": {"cell_A": [[0.0, 4.586, 0.0], [-9.08, 0.0, 0.0], [0.0, 0.0, 53.76]], "symbols": "F Mg F F Mg F F Mg F F Mg F F Mg F F Mg F F Mg F F Mg F F Mg F F Mg F F Mg F F Mg F F Mg F F Mg F F Mg F F Mg F F Mg F F Mg F F Mg F F Mg F F Mg F F Mg F F Mg F F Mg F Cs F Hg F F Cs F Hg F F Cs F Hg F F Cs F Hg F F Cs F Hg F F Cs F Hg F F Cs F Hg F F Cs F Hg F F Cs F Hg F F Cs F Hg F F", "substrate_atoms": 72, "positions_from_the_learned_potential_A": [[-6.05, 1.64, 6.84], [-4.54, 2.24, 7.82], [-6.05, 3.31, 8.67], [-4.54, 0.95, 9.28], [-6.05, 0.0, 10.16], [-4.54, 3.66, 11.05], [-6.05, 1.37, 11.57], [-4.54, 2.29, 12.47], [-6.05, 3.2, 13.37], [-4.54, 0.9, 13.86], [-6.05, 0.0, 14.76], [-4.54, 3.68, 15.67], [-6.05, 1.39, 16.15], [-4.54, 2.29, 17.05], [-6.05, 3.2, 17.96], [-4.54, 0.9, 18.44], [-6.05, 0.0, 19.35], [-4.54, 3.64, 20.19], [-6.04, 1.35, 20.77], [-4.53, 2.31, 21.66], [-6.03, 3.31, 22.41], [-4.54, 1.02, 23.18], [-6.05, 0.01, 23.91], [-4.61, 3.49, 24.76], [-3.03, 1.64, 6.84], [-1.51, 2.24, 7.82], [-3.03, 3.31, 8.67], [-1.51, 0.95, 9.28], [-3.03, 0.0, 10.16], [-1.51, 3.66, 11.05], [-3.03, 1.37, 11.57], [-1.51, 2.29, 12.47], [-3.03, 3.2, 13.37], [-1.51, 0.9, 13.86], [-3.03, 0.0, 14.76], [-1.51, 3.68, 15.67], [-3.03, 1.39, 16.15], [-1.51, 2.29, 17.05], [-3.03, 3.2, 17.96], [-1.51, 0.9, 18.44], [-3.03, 0.0, 19.35], [-1.52, 3.64, 20.2], [-3.03, 1.36, 20.78], [-1.53, 2.31, 21.69], [-3.05, 3.32, 22.48], [-1.52, 1.0, 23.18], [-3.06, 0.0, 24.07], [-1.53, 3.49, 24.59], [-0.0, 1.64, 6.84], [-7.57, 2.24, 7.82], [-0.0, 3.31, 8.67], [-7.57, 0.95, 9.28], [-0.0, 0.0, 10.16], [-7.57, 3.66, 11.05], [-9.08, 1.37, 11.57], [-7.57, 2.29, 12.47], [0.0, 3.2, 13.37], [-7.57, 0.9, 13.86], [0.0, 0.0, 14.76], [-7.57, 3.68, 15.67], [0.0, 1.39, 16.15], [-7.57, 2.29, 17.05], [0.0, 3.2, 17.96], [-7.57, 0.9, 18.44], [0.0, 0.0, 19.35], [-7.57, 3.64, 20.19], [-0.01, 1.36, 20.77], [-7.56, 2.31, 21.65], [-9.08, 3.3, 22.42], [-7.55, 1.0, 23.12], [-9.06, 4.55, 23.95], [-7.52, 3.43, 24.54], [-8.29, 0.56, 46.72], [-6.02, 2.85, 46.92], [-6.02, 2.85, 44.68], [-6.02, 0.56, 44.63], [-8.29, 2.84, 44.63], [-8.29, 0.55, 42.33], [-6.02, 2.85, 42.38], [-6.02, 2.85, 40.09], [-6.02, 0.56, 40.09], [-8.28, 2.85, 40.09], [-8.28, 0.56, 37.79], [-6.02, 2.85, 37.79], [-6.02, 2.85, 35.5], [-6.02, 0.56, 35.5], [-8.28, 2.85, 35.5], [-8.28, 0.56, 33.21], [-6.02, 2.85, 33.21], [-6.02, 2.85, 30.91], [-6.02, 0.56, 30.91], [-8.28, 2.85, 30.91], [-8.25, 0.57, 28.85], [-5.75, 2.85, 28.53], [-6.28, 2.86, 26.35], [-6.07, 0.7, 25.82], [-8.34, 2.91, 27.3], [-3.75, 0.56, 46.72], [-1.48, 2.85, 46.92], [-1.48, 2.85, 44.68], [-1.48, 0.56, 44.63], [-3.75, 2.84, 44.63], [-3.75, 0.55, 42.33], [-1.48, 2.85, 42.38], [-1.48, 2.85, 40.09], [-1.48, 0.56, 40.09], [-3.74, 2.85, 40.09], [-3.74, 0.56, 37.79], [-1.48, 2.85, 37.79], [-1.48, 2.85, 35.5], [-1.48, 0.56, 35.5], [-3.74, 2.85, 35.5], [-3.74, 0.56, 33.21], [-1.48, 2.85, 33.21], [-1.48, 2.85, 30.91], [-1.48, 0.56, 30.91], [-3.74, 2.85, 30.91], [-3.79, 0.53, 28.66], [-1.8, 2.81, 28.56], [-1.27, 2.32, 26.44], [-8.99, 0.73, 25.71], [-2.95, 0.98, 25.79]], "relaxed_positions_A": [[-6.05, 1.64, 6.84], [-4.54, 2.24, 7.82], [-6.05, 3.31, 8.67], [-4.54, 0.95, 9.28], [-6.05, 0.0, 10.16], [-4.54, 3.66, 11.05], [-6.05, 1.37, 11.57], [-4.54, 2.29, 12.47], [-6.05, 3.2, 13.37], [-4.54, 0.9, 13.86], [-6.05, 0.0, 14.76], [-4.54, 3.68, 15.67], [-6.05, 1.39, 16.15], [-4.54, 2.29, 17.05], [-6.05, 3.2, 17.96], [-4.54, 0.9, 18.44], [-6.05, 0.0, 19.35], [-4.54, 3.64, 20.21], [-6.05, 1.34, 20.8], [-4.53, 2.31, 21.66], [-6.03, 3.3, 22.44], [-4.54, 1.02, 23.2], [-6.05, 0.01, 23.92], [-4.6, 3.51, 24.8], [-3.03, 1.64, 6.84], [-1.51, 2.24, 7.82], [-3.03, 3.31, 8.67], [-1.51, 0.95, 9.28], [-3.03, 0.0, 10.16], [-1.51, 3.66, 11.05], [-3.03, 1.37, 11.57], [-1.51, 2.29, 12.47], [-3.03, 3.2, 13.37], [-1.51, 0.9, 13.86], [-3.03, 0.0, 14.76], [-1.51, 3.68, 15.67], [-3.03, 1.39, 16.15], [-1.51, 2.29, 17.05], [-3.03, 3.2, 17.96], [-1.51, 0.9, 18.44], [-3.03, 0.0, 19.35], [-1.52, 3.65, 20.23], [-3.03, 1.35, 20.81], [-1.53, 2.31, 21.69], [-3.06, 3.31, 22.51], [-1.51, 1.01, 23.21], [-3.06, 0.01, 24.06], [-1.55, 3.5, 24.61], [-0.0, 1.64, 6.84], [-7.57, 2.24, 7.82], [-0.0, 3.31, 8.67], [-7.57, 0.95, 9.28], [-0.0, 0.0, 10.16], [-7.57, 3.66, 11.05], [-9.08, 1.37, 11.57], [-7.57, 2.29, 12.47], [0.0, 3.2, 13.37], [-7.57, 0.9, 13.86], [0.0, 0.0, 14.76], [-7.57, 3.68, 15.67], [0.0, 1.39, 16.15], [-7.57, 2.29, 17.05], [0.0, 3.2, 17.96], [-7.57, 0.9, 18.44], [0.0, 0.0, 19.35], [-7.57, 3.65, 20.21], [-0.01, 1.35, 20.8], [-7.57, 2.31, 21.66], [-9.08, 3.3, 22.45], [-7.56, 1.01, 23.16], [-9.06, 4.54, 23.96], [-7.52, 3.43, 24.57], [-8.3, 0.5, 46.68], [-6.03, 2.8, 46.88], [-6.03, 2.8, 44.63], [-6.03, 0.51, 44.58], [-8.3, 2.78, 44.58], [-8.3, 0.5, 42.29], [-6.03, 2.79, 42.34], [-6.02, 2.8, 40.05], [-6.02, 0.5, 40.05], [-8.29, 2.8, 40.05], [-8.29, 0.5, 37.75], [-6.02, 2.8, 37.75], [-6.02, 2.8, 35.46], [-6.02, 0.5, 35.46], [-8.29, 2.8, 35.46], [-8.29, 0.5, 33.16], [-6.02, 2.8, 33.16], [-6.02, 2.8, 30.87], [-6.02, 0.5, 30.87], [-8.29, 2.8, 30.87], [-8.26, 0.51, 28.82], [-5.75, 2.8, 28.55], [-6.26, 2.86, 26.36], [-6.07, 0.69, 25.87], [-8.32, 2.84, 27.32], [-3.76, 0.5, 46.68], [-1.49, 2.8, 46.88], [-1.49, 2.8, 44.63], [-1.49, 0.51, 44.58], [-3.76, 2.78, 44.58], [-3.76, 0.5, 42.29], [-1.49, 2.79, 42.34], [-1.48, 2.8, 40.05], [-1.48, 0.5, 40.05], [-3.75, 2.8, 40.05], [-3.75, 0.5, 37.75], [-1.48, 2.8, 37.75], [-1.48, 2.8, 35.46], [-1.48, 0.5, 35.46], [-3.75, 2.8, 35.46], [-3.75, 0.5, 33.16], [-1.48, 2.8, 33.16], [-1.48, 2.8, 30.87], [-1.48, 0.5, 30.87], [-3.75, 2.8, 30.87], [-3.79, 0.48, 28.55], [-1.8, 2.79, 28.58], [-1.22, 2.32, 26.42], [-9.01, 0.65, 25.76], [-2.94, 1.01, 25.78]], "largest_force_eV_per_A": 0.062}, "notes_on_the_results": {"warnings": ["The joined cell has rearranged, moving an atom of F in CsHgF₃ by 2.0 Å, and another search could end elsewhere.", "The crystals have begun to react or mix, and the values include that. These atoms have lost at least half of their shortest bonds to their own crystal, and are bonded to the other: 2 F of CsHgF₃ (from Hg to Mg)."]}, "run_times": ["structure search with the learned potential PET-MAD and D3 (122 atoms): 399 s on 16 vCPUs (AMD EPYC).", "r²SCAN+rVV10 potentials and edges of a bulk crystal in our DFT code, 2 runs (5 to 6 atoms): 3 to 5 s each on 16 vCPUs (AMD EPYC).", "HSE06 band edges of a bulk crystal in our DFT code, 2 runs (5 to 6 atoms): 5 s each on 16 vCPUs (AMD EPYC, Intel Xeon).", "r²SCAN+rVV10 relaxation of a slab in our DFT code, 5 runs (50 to 122 atoms): 31 to 435 s each on 16 vCPUs (AMD EPYC, Intel Xeon).", "r²SCAN+rVV10 single point of a slab in our DFT code, 5 runs (50 to 122 atoms): 27 to 236 s each on 16 vCPUs (AMD EPYC, Intel Xeon)."]}